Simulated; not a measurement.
{"material": "P-4m2 CdZnTe₂(001) [zincblende (100)] on P4/nmm ThOSe(001)", "family": "junctions of semiconductors and insulators", "design": {"substrate": "ThOSe", "film": "CdZnTe2", "fit": 1}, "method": "One abrupt interface between two stoichiometric slabs in vacuum, at 0 K, with the film strained to the substrate. Indices are on the axes of each space group's standard setting. Each crystal was relaxed beforehand in r²SCAN+rVV10 in VASP. The learned potential PET-MAD ranked its faces and endings, and with D3 chose the arrangement, and but for magnetic metals and some other magnets set the film's thinning and inner displacements and each slab's far face, which DFT holds as they are. r²SCAN+rVV10 in our DFT code (PAW, 480 eV, dipole correction) relaxed up to 6 Å on each side of the interface, and the same atoms of each slab alone, for up to three pairs of endings. The values are those of the pair with the highest work of separation less the cost of its two cuts, which is the potential's less what the bare slabs gain in DFT. Band edges are those of the unstrained bulk crystals in HSE06, plus any spin–orbit shift from r²SCAN in VASP, lined up by the atoms' potentials in each slab's middle, and followed to the interface along any field there.", "check_against_measurements": {"summary": "The valence offsets were compared with published measurements on 103 pairs, whatever face was measured, and the conduction offsets on 40, many of them derived from measured gaps. They were 0.91 and 0.93 eV off (root mean square). Half of the valence offsets were within 0.38 eV, but 19 missed by over 1 eV, and the worst by 3.9 eV. Sorted afterwards, those with a face that is said to be made neutral by a partly filled plane, or with a warning of a field, did no better than predicting no change, and those with a gap of over 6 eV were about 1.2 eV off. The work and the dipole are unchecked. About a fifth of the library was added after this comparison: most of its magnets, ordered alloys and semimetals, every crystal of over 24 atoms, and those with Pr, Nd or a noble gas.", "properties": {"valence offset": {"bar": "missed, with a mean error in a change of 0.92 eV, against a bar of 0.35 and 1.76 for predicting no change", "least_change_taken_as_resolved": "0.95 eV"}, "conduction offset": {"bar": "missed, with a mean error in a change of 0.70 eV, against a bar of 0.35 and 1.42 for predicting no change", "least_change_taken_as_resolved": "0.95 eV"}}}, "warnings": ["Under this face, CdZnTe₂'s ordered cell has planes with unlike shares of Cd and Zn, where a random alloy's are alike. So its bare levels and the values belong to this ordering and ending, and needn't be the alloy's.", "CdZnTe₂ is a small ordered cell, which stands for a crystal whose mixed atoms are usually disordered. Its gap and band edges may differ from a random one's by a few tenths of an eV.", "Nothing tests how far the two crystals would react in time, or whether this interface could be grown. Other faces, endings or oxygen contents can give very different values."], "caution": "Some of these results are doubtful; see the notes after them.", "substrate": {"formula": "ThOSe", "space_group": "P4/nmm", "lattice_lengths_A": [4.03, 4.03, 7.042], "face": "(001)", "cells_in_the_ending": 1, "outer_planes_before_relaxing": "Se, Th at 1.2 Å, O₂ at 2.5 Å", "on_the_relaxed_bare_face": "each element's outermost atom lies at a depth of 0.0 Å for Se, 1.3 Å for Th and 2.6 Å for O", "hse06_gap_eV": 1.31, "r2scan_rvv10_gap_without_spin_orbit_coupling_eV": 1.17, "spin_orbit_coupling_included": true, "bare_ionisation_energy_eV": 6.3, "bare_electron_affinity_eV": 4.99}, "film": {"formula": "CdZnTe2", "space_group": "P-4m2", "lattice_lengths_A": [4.431, 4.431, 6.381], "face": "(001)", "cells_in_the_ending": 2, "outer_planes_before_relaxing": "Zn, Te₂ at 1.5 Å", "on_the_relaxed_bare_face": "each element's outermost atom lies at a depth of 0.0 Å for Te, 0.0 Å for Zn and 1.7 Å for Cd", "note": "The lattice lengths are the unstrained crystal's, and the bare levels the strained film's.", "hse06_gap_eV": 1.53, "r2scan_rvv10_gap_without_spin_orbit_coupling_eV": 1.36, "spin_orbit_coupling_included": true, "bare_ionisation_energy_eV": 5.23, "bare_electron_affinity_eV": 3.7}, "fit": "4 cells of CdZnTe₂(001) on 5 of ThOSe(001), with [010] along [120], in 81.2 Å² and 184 atoms; the film is strained by +1.7% and +1.7% in the plane and −2.1% along its normal", "values": {"valence_offset_eV": 1.39, "conduction_offset_eV": 1.61, "work_of_separation_J_per_m2": 0.26, "shortest_distance_across_A": 2.68, "interface_dipole_eV": 0.32, "alignment": "a broken gap (type III), with the lower conduction edge in ThOSe and the higher valence edge in CdZnTe₂"}, "standard_errors": {"valence_offset_eV": 0.2, "conduction_offset_eV": 0.2, "interface_dipole_eV": 0.2}, "definitions": {"valence_offset_eV": "The film's valence edge less the substrate's.", "conduction_offset_eV": "The film's conduction edge less the substrate's.", "work_of_separation_J_per_m2": "The energy to part the interface into two relaxed slabs, with the film still strained.", "shortest_distance_across_A": "The shortest distance between an atom of the substrate and one of the film.", "interface_dipole_eV": "How far joining raises the film's levels against the substrate's, from where a common vacuum level puts them.", "standard_errors": "Rough allowances for tied endings, a field in a slab, charge in r²SCAN's bands or a semimetal's gap on the k-mesh. They aren't statistical, and leave out the method's own error."}, "search": ["the learned potential PET-MAD, with D3's dispersion, relaxed 32 placings, and has a work of separation of 0.28 J/m² for this one", "ThOSe ends, before relaxing and in one cell of its face, in Se, Th at 1.2 Å, O₂ at 2.5 Å", "CdZnTe₂(001) is made neutral by a partly filled outer plane, and ends, before relaxing and in 2 cells of its face, in Zn, Te₂ at 1.5 Å", "CdZnTe₂'s indices are on its ordered cell's axes, and its (001) is the (100) face of its parent zincblende"], "other_endings": [], "bonding": "shortest distance across 2.68 Å (Zn–Se, the film's atom first); contacts within 1.17 times their covalent radii and 0.7 Å of both atoms' shortest: Zn–Se 2.5 per nm² at 2.68–2.69 Å", "structure": {"cell_A": [[4.03, 8.06, 0.0], [-8.06, 4.03, 0.0], [0.0, 0.0, 64.8]], "symbols": "Se Th O O Th Se Se Th O O Th Se Se Th O O Th Se Se Th O O Th Se Se Th O O Th Se Se Th O O Th Se Se Th O O Th Se Se Th O O Th Se Se Th O O Th Se Se Th O O Th Se Se Th O O Th Se Se Th O O Th Se Se Th O O Th Se Se Th O O Th Se Se Th O O Th Se Se Th O O Th Se Se Th O O Th Se Se Th O O Th Se Se Th O O Th Se Se Th O O Th Se Zn Te Te Cd Cd Te Te Zn Zn Te Te Cd Cd Te Te Zn Zn Te Te Cd Cd Te Te Zn Zn Te Te Cd Cd Te Te Zn Zn Te Te Cd Cd Te Te Zn Zn Te Te Cd Cd Te Te Zn Zn Te Te Cd Cd Te Te Zn Zn Te Te Cd Cd Te Te Zn", "substrate_atoms": 120, "positions_from_the_learned_potential_A": [[-2.02, 4.03, 6.65], [-4.03, 6.04, 7.94], [-4.03, 4.03, 9.23], [-2.01, 6.05, 9.23], [-2.02, 4.03, 10.55], [-4.03, 6.05, 11.76], [-2.02, 4.03, 13.7], [-4.03, 6.05, 14.93], [-4.03, 4.03, 16.25], [-2.02, 6.05, 16.25], [-2.02, 4.03, 17.58], [-4.03, 6.05, 18.8], [-2.02, 4.03, 20.75], [-4.03, 6.05, 21.97], [-4.03, 4.03, 23.3], [-2.02, 6.05, 23.3], [-2.02, 4.03, 24.62], [-4.03, 6.05, 25.85], [-2.02, 4.03, 27.79], [-4.03, 6.03, 28.98], [-4.02, 4.03, 30.31], [-2.01, 6.04, 30.36], [-2.02, 4.0, 31.6], [-4.02, 5.97, 32.91], [-2.02, 8.06, 6.65], [-4.03, 10.07, 7.94], [-4.03, 8.06, 9.23], [-2.01, 10.08, 9.23], [-2.02, 8.06, 10.55], [-4.03, 10.08, 11.76], [-2.02, 8.06, 13.7], [-4.03, 10.08, 14.93], [-4.03, 8.06, 16.25], [-2.02, 10.08, 16.25], [-2.02, 8.06, 17.58], [-4.03, 10.08, 18.8], [-2.02, 8.06, 20.75], [-4.03, 10.08, 21.97], [-4.03, 8.06, 23.3], [-2.02, 10.08, 23.3], [-2.02, 8.06, 24.62], [-4.03, 10.08, 25.85], [-2.02, 8.06, 27.79], [-4.04, 10.08, 28.99], [-4.03, 8.04, 30.33], [-2.03, 10.07, 30.31], [-2.01, 8.09, 31.6], [-4.08, 10.03, 32.9], [-6.05, 4.03, 6.65], [-0.0, 2.01, 7.94], [-8.06, 4.03, 9.23], [-6.04, 6.05, 9.23], [-6.05, 4.03, 10.55], [0.0, 2.02, 11.76], [-6.05, 4.03, 13.7], [0.0, 2.02, 14.93], [0.0, 0.0, 16.25], [-6.05, 6.05, 16.25], [-6.05, 4.03, 17.58], [0.0, 2.02, 18.8], [-6.05, 4.03, 20.75], [0.0, 2.02, 21.97], [0.0, 0.0, 23.3], [-6.05, 6.05, 23.3], [-6.05, 4.03, 24.62], [0.0, 2.02, 25.85], [-6.05, 4.03, 27.79], [0.01, 2.01, 28.99], [-8.06, 4.03, 30.32], [-6.03, 6.04, 30.31], [-6.06, 4.02, 31.64], [0.05, 2.06, 32.91], [2.01, 4.03, 6.65], [-0.0, 6.04, 7.94], [0.0, 4.03, 9.23], [2.02, 6.05, 9.23], [2.02, 4.03, 10.55], [-0.0, 6.05, 11.76], [2.02, 4.03, 13.7], [-0.0, 6.05, 14.93], [0.0, 4.03, 16.25], [2.02, 6.05, 16.25], [2.02, 4.03, 17.58], [-0.0, 6.05, 18.8], [2.02, 4.03, 20.75], [-0.0, 6.05, 21.97], [0.0, 4.03, 23.3], [2.02, 6.05, 23.3], [2.02, 4.03, 24.62], [-0.0, 6.05, 25.85], [2.02, 4.03, 27.79], [-0.01, 6.06, 28.98], [0.0, 4.05, 30.33], [2.0, 6.05, 30.31], [-6.04, 8.06, 31.57], [0.0, 6.12, 32.9], [2.01, 8.06, 6.65], [-0.0, 10.07, 7.94], [0.0, 8.06, 9.23], [-2.01, 2.02, 9.23], [2.02, 8.06, 10.55], [-4.03, 2.02, 11.76], [2.02, 8.06, 13.7], [-4.03, 2.02, 14.93], [0.0, 8.06, 16.25], [-2.02, 2.02, 16.25], [2.02, 8.06, 17.58], [-4.03, 2.02, 18.8], [2.02, 8.06, 20.75], [-4.03, 2.02, 21.97], [0.0, 8.06, 23.3], [-2.02, 2.02, 23.3], [2.02, 8.06, 24.62], [-4.03, 2.02, 25.85], [2.02, 8.06, 27.79], [-0.0, 10.07, 29.0], [-0.0, 8.07, 30.3], [-2.0, 2.02, 30.31], [2.03, 8.08, 31.64], [-0.01, 10.08, 32.85], [-1.09, 3.05, 58.14], [-6.96, 5.99, 58.15], [2.76, 6.17, 58.14], [-2.09, 6.08, 56.39], [1.94, 4.06, 56.4], [-4.11, 7.09, 54.69], [-0.08, 5.06, 54.69], [-1.09, 3.05, 53.27], [-5.12, 5.06, 53.27], [0.93, 2.04, 51.84], [2.94, 6.07, 51.84], [-2.09, 6.07, 50.15], [1.94, 4.06, 50.15], [-4.11, 7.08, 48.46], [-0.08, 5.06, 48.46], [-1.09, 3.05, 47.03], [-5.12, 5.06, 47.03], [0.93, 2.04, 45.6], [2.94, 6.07, 45.6], [-2.09, 6.07, 43.91], [1.94, 4.06, 43.91], [-4.11, 7.08, 42.22], [-0.08, 5.06, 42.22], [-1.09, 3.05, 40.78], [-5.12, 5.06, 40.78], [0.9, 1.97, 39.38], [2.97, 6.13, 39.38], [-2.11, 6.09, 37.81], [1.93, 4.05, 37.78], [-3.8, 7.73, 36.23], [-0.42, 4.44, 36.24], [-4.74, 5.58, 35.37], [-3.11, 9.1, 58.14], [-0.91, 8.0, 58.15], [-3.28, 4.15, 58.14], [3.96, 8.09, 56.39], [-0.08, 10.1, 56.4], [1.94, 9.1, 54.69], [-2.1, 11.1, 54.69], [-3.1, 9.09, 53.27], [0.93, 7.08, 53.27], [-1.09, 8.09, 51.84], [-3.1, 4.06, 51.84], [3.95, 8.09, 50.15], [-0.08, 10.1, 50.15], [1.94, 9.09, 48.46], [-2.09, 11.11, 48.46], [-3.1, 9.09, 47.03], [0.93, 7.08, 47.03], [-1.09, 8.09, 45.6], [-3.1, 4.06, 45.6], [3.95, 8.09, 43.91], [-0.08, 10.1, 43.91], [1.94, 9.09, 42.22], [-2.09, 11.11, 42.22], [-3.1, 9.09, 40.78], [0.93, 7.08, 40.78], [-1.03, 8.18, 39.36], [-3.15, 3.98, 39.36], [3.98, 8.07, 37.52], [-0.05, 10.09, 37.43], [1.83, 8.71, 35.78], [-5.95, 3.41, 35.76], [0.61, 6.54, 35.37]], "relaxed_positions_A": [[-2.02, 4.03, 6.65], [-4.03, 6.04, 7.94], [-4.03, 4.03, 9.23], [-2.01, 6.05, 9.23], [-2.02, 4.03, 10.55], [-4.03, 6.05, 11.76], [-2.02, 4.03, 13.7], [-4.03, 6.05, 14.93], [-4.03, 4.03, 16.25], [-2.02, 6.05, 16.25], [-2.02, 4.03, 17.58], [-4.03, 6.05, 18.8], [-2.02, 4.03, 20.75], [-4.03, 6.05, 21.97], [-4.03, 4.03, 23.3], [-2.02, 6.05, 23.3], [-2.02, 4.03, 24.62], [-4.03, 6.05, 25.85], [-2.02, 4.03, 27.79], [-4.03, 6.03, 29.0], [-4.03, 4.03, 30.31], [-2.02, 6.04, 30.35], [-2.02, 4.0, 31.62], [-4.03, 5.96, 32.93], [-2.02, 8.06, 6.65], [-4.03, 10.07, 7.94], [-4.03, 8.06, 9.23], [-2.01, 10.08, 9.23], [-2.02, 8.06, 10.55], [-4.03, 10.08, 11.76], [-2.02, 8.06, 13.7], [-4.03, 10.08, 14.93], [-4.03, 8.06, 16.25], [-2.02, 10.08, 16.25], [-2.02, 8.06, 17.58], [-4.03, 10.08, 18.8], [-2.02, 8.06, 20.75], [-4.03, 10.08, 21.97], [-4.03, 8.06, 23.3], [-2.02, 10.08, 23.3], [-2.02, 8.06, 24.62], [-4.03, 10.08, 25.85], [-2.02, 8.06, 27.79], [-4.04, 10.08, 29.01], [-4.03, 8.04, 30.33], [-2.04, 10.07, 30.32], [-2.01, 8.09, 31.62], [-4.08, 10.04, 32.92], [-6.05, 4.03, 6.65], [-0.0, 2.01, 7.94], [-8.06, 4.03, 9.23], [-6.04, 6.05, 9.23], [-6.05, 4.03, 10.55], [0.0, 2.02, 11.76], [-6.05, 4.03, 13.7], [0.0, 2.02, 14.93], [0.0, 0.0, 16.25], [-6.05, 6.05, 16.25], [-6.05, 4.03, 17.58], [0.0, 2.02, 18.8], [-6.05, 4.03, 20.75], [0.0, 2.02, 21.97], [0.0, 0.0, 23.3], [-6.05, 6.05, 23.3], [-6.05, 4.03, 24.62], [0.0, 2.02, 25.85], [-6.05, 4.03, 27.79], [0.01, 2.01, 29.01], [-8.06, 4.03, 30.34], [-6.03, 6.04, 30.32], [-6.06, 4.02, 31.69], [0.05, 2.05, 32.93], [2.01, 4.03, 6.65], [-0.0, 6.04, 7.94], [0.0, 4.03, 9.23], [2.02, 6.05, 9.23], [2.02, 4.03, 10.55], [0.0, 6.05, 11.76], [2.02, 4.03, 13.7], [0.0, 6.05, 14.93], [0.0, 4.03, 16.25], [2.02, 6.05, 16.25], [2.02, 4.03, 17.58], [0.0, 6.05, 18.8], [2.02, 4.03, 20.75], [0.0, 6.05, 21.97], [0.0, 4.03, 23.3], [2.02, 6.05, 23.3], [2.02, 4.03, 24.62], [0.0, 6.05, 25.85], [2.02, 4.03, 27.79], [0.0, 6.06, 29.0], [0.0, 4.05, 30.33], [2.0, 6.05, 30.32], [-6.05, 8.06, 31.61], [0.0, 6.13, 32.92], [2.01, 8.06, 6.65], [-0.0, 10.07, 7.94], [0.0, 8.06, 9.23], [-2.01, 2.02, 9.23], [2.02, 8.06, 10.55], [-4.03, 2.02, 11.76], [2.02, 8.06, 13.7], [-4.03, 2.02, 14.93], [0.0, 8.06, 16.25], [-2.02, 2.02, 16.25], [2.02, 8.06, 17.58], [-4.03, 2.02, 18.8], [2.02, 8.06, 20.75], [-4.03, 2.02, 21.97], [0.0, 8.06, 23.3], [-2.02, 2.02, 23.3], [2.02, 8.06, 24.62], [-4.03, 2.02, 25.85], [2.02, 8.06, 27.79], [-0.0, 10.08, 29.01], [-0.0, 8.07, 30.31], [-2.0, 2.02, 30.32], [2.03, 8.08, 31.69], [-0.01, 10.08, 32.87], [-1.08, 3.05, 58.17], [-6.95, 5.98, 58.18], [2.77, 6.16, 58.17], [-2.08, 6.07, 56.43], [1.95, 4.05, 56.43], [-4.1, 7.08, 54.72], [-0.07, 5.05, 54.72], [-1.08, 3.04, 53.3], [-5.11, 5.06, 53.3], [0.94, 2.03, 51.87], [2.95, 6.06, 51.87], [-2.09, 6.06, 50.18], [1.94, 4.05, 50.18], [-4.1, 7.07, 48.49], [-0.07, 5.06, 48.49], [-1.08, 3.04, 47.06], [-5.11, 5.06, 47.06], [0.94, 2.03, 45.63], [2.95, 6.06, 45.63], [-2.09, 6.06, 43.94], [1.94, 4.05, 43.94], [-4.1, 7.07, 42.25], [-0.07, 5.06, 42.25], [-1.08, 3.04, 40.81], [-5.11, 5.06, 40.81], [0.91, 1.95, 39.4], [2.98, 6.14, 39.4], [-2.1, 6.07, 37.86], [1.93, 4.05, 37.86], [-3.8, 7.72, 36.26], [-0.41, 4.42, 36.26], [-4.75, 5.56, 35.49], [-3.1, 9.09, 58.17], [-0.91, 8.0, 58.18], [-3.27, 4.15, 58.17], [3.97, 8.09, 56.43], [-0.07, 10.1, 56.43], [1.95, 9.09, 54.72], [-2.09, 11.1, 54.72], [-3.09, 9.09, 53.3], [0.94, 7.07, 53.3], [-1.08, 8.08, 51.87], [-3.09, 4.05, 51.87], [3.96, 8.08, 50.18], [-0.07, 10.09, 50.18], [1.94, 9.09, 48.49], [-2.09, 11.1, 48.49], [-3.09, 9.09, 47.06], [0.94, 7.07, 47.06], [-1.08, 8.08, 45.63], [-3.09, 4.05, 45.63], [3.96, 8.08, 43.94], [-0.07, 10.09, 43.94], [1.94, 9.09, 42.25], [-2.09, 11.1, 42.25], [-3.09, 9.09, 40.81], [0.94, 7.07, 40.81], [-1.02, 8.17, 39.37], [-3.15, 3.97, 39.37], [3.98, 8.06, 37.55], [-0.05, 10.09, 37.47], [1.86, 8.72, 35.76], [-5.97, 3.38, 35.75], [0.63, 6.55, 35.5]], "largest_force_eV_per_A": 0.012}, "notes_on_the_results": {"warnings": ["CdZnTe₂'s bare levels, and so the dipole, are those of its partly filled plane, and may be far from a real surface's. So may the line-up, where the crystals hardly bond.", "In r²SCAN's narrower gaps the two crystals' bands overlap, so charge that passes between them may make the offsets too small.", "Alone, the slab of CdZnTe₂ has rearranged, moving an atom of Zn by 1.4 Å. Its bare levels are that slab's, and the work is measured against it."]}, "run_times": ["structure search with the learned potential PET-MAD and D3 (184 atoms): 281 s on 16 vCPUs (AMD EPYC).", "r²SCAN+rVV10 potentials and edges of a bulk crystal in our DFT code, 2 runs (4 to 6 atoms): 5 to 6 s each on 16 vCPUs (AMD EPYC).", "HSE06 band edges of a bulk crystal in our DFT code, 2 runs (4 to 6 atoms): 8 to 9 s each on 16 vCPUs (AMD EPYC).", "r²SCAN+rVV10 relaxation of a slab in our DFT code, 3 runs (64 to 184 atoms): 50 to 750 s each on 16 vCPUs (AMD EPYC, Intel Xeon).", "r²SCAN+rVV10 single point of a slab in our DFT code (184 atoms): 299 s on 60 vCPUs (Intel Xeon).", "r²SCAN+rVV10 single point of a slab in our DFT code, 2 runs (64 to 120 atoms): 105 to 453 s each on 16 vCPUs (AMD EPYC, Intel Xeon)."]}